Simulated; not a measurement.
{"property": "nucleation of a metal on a surface: a small cluster, flat against heaped", "metal": "Zn", "atoms": 3, "substrate": "Ru(0001), with a quarter layer of O in hcp hollows (2×2)", "series": ["Zn clusters on Ru(0001), with a quarter layer of O in hcp hollows (2×2), by the number of atoms", "Clusters of 3 atoms on Ru(0001), with a quarter layer of O in hcp hollows (2×2), by the metal", "Clusters of 3 Zn atoms, by the substrate"], "slab": "The slab was cut from the bulk crystal, with 4 atomic layers. The lowest 2 are held at the bulk's places. Its cell has 68 atoms.", "method": "Plane-wave PAW DFT, with a dipole correction, a 3×3 k-mesh and 0.15 eV of Gaussian smearing, from which the energies are extrapolated to none. r²SCAN+rVV10 (cutoff 570 eV) chose the structures. RPBE (510 eV) and PBEsol (510 eV) relaxed those again wherever they give a value, with no wider search. All are on r²SCAN+rVV10's lattice. In the DFT code each final energy had a search for lower electronic states with collinear spins, which doesn't try every magnetic order. There is no spin–orbit, zero-point or thermal term, and no vibrations were calculated. The free atom is in each method's lowest state, which needn't be the real atom's.", "search": "The learned potentials PET-MAD-S v1.6.0 and PET-OMat-S v1.0.0 (with D3) and a third one relaxed 370 random, grown and altered starts, and any that split or came within 4.3 Å of its periodic image was dropped. r²SCAN+rVV10 at 450 eV on a 2×2 k-mesh shifted off Γ began to relax 12 of their low structures, and went on with 5, of which 3 had the full settings. A potential also chose some of the relaxations' steps, but every structure here ends on DFT's own forces (at most 0.06 eV/Å, or 0.08 in the other relaxed methods).", "definitions": "A cluster is heaped if an atom sits on top of others, or stands over 1.2 Å above one and clearly further from the slab, so an upright one counts. Any other is called flat, and can be tilted, puckered or even three-dimensional. Either may be a saddle. One under which a bond of the slab has parted counts apart, as reacted. Reactions, alloying and defects weren't searched for. But for their difference, the energies are of the lower of flat and heaped, and a positive binding is a gain.", "known_errors": "This method missed our own marks against measurements. In r²SCAN+rVV10, dimers' binding on metals had a median error of 47% (0.09 eV; always guessing the measured median gives 34%), too strong in 6 of 14, with the right sign in 10 of 11 changes over 0.1 eV. Lone atoms' binding, nearly all on metals, had a median error of 26% (0.53 eV; always guessing the measured median gives 15%), too strong in 21 of 26, with the right sign in 48 of 62 changes over 0.1 eV. Whether the flat cluster of six is the lower gave the observed wetting in 50 of 59 pairs, and wrongly said 'wets' in 9 and 'does not wet' in 0, while guessing that metals alone are wetted gets 50. No nitride, silica or passivated face was among these. A search of twice the effort from another seed, on 25 random pairs of this sort, ended over 0.1 eV lower for 8 of 129 structures and as much higher for 1 (by at most 1.2 eV, or 11% of that one's binding against free atoms). It found 6 forms that the first hadn't, and missed 3. With a denser mesh (and a metal one layer thicker) or a wider sheet, the binding per atom of 12 clusters of four against free atoms moved by at most 0.09 eV (2%). Heaped less flat moved by at most 0.11 eV (10% of its mean size), but for one case whose new search missed the lowest heap, by 2.0 eV.", "doubts": ["Some of these results are doubtful; see the notes after them."], "note": "Its heaped form is an upright chain, and not a compact mound.", "energies_eV": {"heaped less flat, for the whole cluster (positive if flat is lower)": {"r²SCAN+rVV10": 2.28, "RPBE": 0.96, "PBEsol": 2.14}, "binding per atom, against lone adatoms": {"r²SCAN+rVV10": 0.16, "RPBE": 0.08, "PBEsol": 0.13}, "binding of the last atom, against a lone adatom": {"r²SCAN+rVV10": 0.14, "RPBE": 0.07, "PBEsol": 0.11}, "energy per atom over the bulk metal": {"r²SCAN+rVV10": 0.04, "RPBE": 0.01, "PBEsol": 0.02}, "binding per atom, against free atoms": {"r²SCAN+rVV10": 1.64, "RPBE": 0.74, "PBEsol": 1.56}}, "agreement_on_the_sign": {"heaped less flat, for the whole cluster (positive if flat is lower)": "all 3 methods agree", "binding per atom, against lone adatoms": "all 3 methods agree"}, "structures_in_r²SCAN+rVV10": {"surface_cell_ang": [[10.79, 0.0], [-5.39, 9.34]], "flat": {"shape": "a line", "raised_atoms": 0, "distances_between_neighbours_ang": [2.53, 2.72], "each_atom's_nearest_in_the_slab_ang": ["Ru 2.56, Ru 2.65, Ru 2.75, O 2.81", "Ru 2.51, Ru 2.61, Ru 2.65", "Ru 2.56, Ru 2.59, Ru 2.70, O 2.86"], "heights_over_the_clean_slab's_highest_atom_but_H_ang": [1.0, 0.93, 0.95], "largest_move_of_a_slab_atom_but_H_ang": 0.16, "bader_charge_e": 0.79, "atoms'_Hirshfeld_moments_muB": [0.0, 0.0, 0.0], "moment_of_the_cell_muB": 0.0, "work_function_eV": 4.52, "binding_within_the_cluster_lifted_off_and_frozen_eV": 0.11, "binding_of_that_frozen_cluster_to_the_slab_eV": 4.82, "distance_to_its_periodic_image_ang": 5.5, "atoms_from_its_middle_ang": ["Zn 0.06 -0.03 0.04", "Zn 2.59 0.05 -0.03", "Zn -2.66 -0.01 -0.01"], "nearest_slab_atoms_ang": ["Ru 1.42 -0.63 -2.15", "Ru -1.26 -0.59 -2.07", "Ru -3.98 -0.62 -2.15", "Ru 4.15 -0.54 -2.04", "Ru 2.86 1.72 -2.07", "Ru -2.55 1.72 -2.08", "Ru 0.00 1.71 -2.09", "O -1.25 -2.33 -0.93", "O 4.15 -2.23 -0.92", "O 1.43 2.58 -0.93", "O -3.99 2.55 -0.94"]}, "heaped": {"shape": "a line", "raised_atoms": 2, "distances_between_neighbours_ang": [2.39, 2.6], "each_atom's_nearest_in_the_slab_ang": ["O 6.40", "O 4.41", "Ru 2.55, Ru 2.55, Ru 2.55"], "heights_over_the_clean_slab's_highest_atom_but_H_ang": [5.88, 3.31, 0.93], "largest_move_of_a_slab_atom_but_H_ang": 0.07, "bader_charge_e": 0.49, "atoms'_Hirshfeld_moments_muB": [0.0, 0.0, 0.0], "moment_of_the_cell_muB": 0.0, "work_function_eV": 3.38, "binding_within_the_cluster_lifted_off_and_frozen_eV": -0.04, "binding_of_that_frozen_cluster_to_the_slab_eV": 2.69, "distance_to_its_periodic_image_ang": 10.7, "atoms_from_its_middle_ang": ["Zn 0.21 0.25 2.51", "Zn -0.03 -0.03 -0.07", "Zn -0.19 -0.22 -2.44"], "nearest_slab_atoms_ang": ["Ru -0.19 -1.73 -4.49", "Ru 1.12 0.54 -4.50", "Ru -1.50 0.54 -4.49", "O 2.56 1.37 -3.34", "O -0.19 -3.40 -3.34", "O -2.94 1.37 -3.34"]}}, "lone_adatom": {"binding_against_the_free_atom_eV": {"r²SCAN+rVV10": 1.48, "RPBE": 0.66, "PBEsol": 1.43}, "in_r²SCAN+rVV10": {"each_atom's_nearest_in_the_slab_ang": ["Ru 2.46, Ru 2.70, Ru 2.70"], "heights_over_the_clean_slab's_highest_atom_but_H_ang": [0.92], "largest_move_of_a_slab_atom_but_H_ang": 0.07, "bader_charge_e": 0.33, "atoms'_Hirshfeld_moments_muB": [0.0], "moment_of_the_cell_muB": 0.0, "work_function_eV": 4.82}}, "free_atom's_unpaired_electrons": {"r²SCAN+rVV10": 0.0, "RPBE": 0.0, "PBEsol": 0.0}, "bulk_metal_cohesive_energy_eV": {"r²SCAN+rVV10": 1.69, "RPBE": 0.74, "PBEsol": 1.58}, "clean_slab_in_r²SCAN+rVV10": {"work_function_eV": 5.3}, "other_runs": "Those of the lone adatom, the clean slab and the other references are in this pair's record of two atoms, and each smaller cluster's in its own.", "notes_on_the_results": {"doubts": ["The clean slab is magnetic in r²SCAN+rVV10, which may be an artefact, and the energies there include whatever of that magnetism the metal quenches."]}, "run_times": ["relaxations with a learned potential, and not DFT, 3 runs (71 atoms): 1 to 12 s each on one shared H100.", "search for a cluster's structures on the learned potential PET-MAD-S v1.6.0 (71 atoms): 492 s on 8 vCPUs (AMD EPYC).", "search for a cluster's structures on the learned potential PET-OMat-S v1.0.0 (71 atoms): 364 s on 8 vCPUs (AMD EPYC).", "r²SCAN+rVV10 points of a first look at a cluster, in the DFT code, 5 runs (71 atoms): 10 to 12 s each on one H100.", "r²SCAN+rVV10 points of a first look at a cluster (first steps chosen on PET-MAD-S v1.6.0, corrected to them), in the DFT code, 3 runs (71 atoms): 18 to 22 s each on one H100.", "r²SCAN+rVV10 points of a first look at a cluster (first steps chosen on PET-OMat-S v1.0.0, corrected to them), in the DFT code, 4 runs (71 atoms): 17 to 28 s each on one H100.", "r²SCAN+rVV10 points that relax a cluster, with the search for lower states (first steps chosen on PET-OMat-S v1.0.0, corrected to them), in the DFT code (71 atoms): 71 s on one H100.", "r²SCAN+rVV10 points that relax a cluster, with the search for lower states (first steps chosen on PET-MAD-S v1.6.0, corrected to them), in the DFT code (71 atoms): 119 s on one H100.", "r²SCAN+rVV10 points that relax a cluster, with the search for lower states, in the DFT code (71 atoms): 105 s on one H100.", "RPBE points that relax a cluster, with the search for lower states (first steps chosen on PET-OMat-S v1.0.0, corrected to them), in the DFT code (71 atoms): 28 s on one H100.", "PBEsol points that relax a cluster, with the search for lower states (first steps chosen on PET-OMat-S v1.0.0, corrected to them), in the DFT code (71 atoms): 33 s on one H100.", "r²SCAN+rVV10 single points of a cluster lifted off its slab, with the search for lower states, in the DFT code, 2 runs (3 atoms): 9 to 12 s each on one H100.", "RPBE points that relax a cluster, with the search for lower states, in the DFT code (71 atoms): 30 s on one H100.", "PBEsol points that relax a cluster, with the search for lower states, in the DFT code (71 atoms): 26 s on one H100."]}